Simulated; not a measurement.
{"material": "Pca2₁ HfO₂(210) on Ibam SiSe₂(100)", "family": "junctions of semiconductors and insulators", "design": {"substrate": "SiSe2", "film": "HfO2 Pca2_1", "fit": 1}, "method": "One abrupt interface between two stoichiometric slabs in vacuum, at 0 K, with the film strained to the substrate. Indices are on the axes of each space group's standard setting. Each crystal was relaxed beforehand in r²SCAN+rVV10 in VASP. The learned potential PET-MAD ranked its faces and endings, and with D3 chose the arrangement, and but for magnetic metals and some other magnets set the film's thinning and inner displacements and each slab's far face, which DFT holds as they are. r²SCAN+rVV10 in our DFT code (PAW, 480 eV, dipole correction) relaxed up to 6 Å on each side of the interface, and the same atoms of each slab alone, for up to three pairs of endings. The values are those of the pair with the highest work of separation less the cost of its two cuts, which is the potential's less what the bare slabs gain in DFT. Band edges are those of the unstrained bulk crystals in HSE06, plus any spin–orbit shift from r²SCAN in VASP, lined up by the atoms' potentials in each slab's middle, and followed to the interface along any field there.", "check_against_measurements": {"summary": "The valence offsets were compared with published measurements on 103 pairs, whatever face was measured, and the conduction offsets on 40, many of them derived from measured gaps. They were 0.91 and 0.93 eV off (root mean square). Half of the valence offsets were within 0.38 eV, but 19 missed by over 1 eV, and the worst by 3.9 eV. Sorted afterwards, those with a face that is said to be made neutral by a partly filled plane, or with a warning of a field, did no better than predicting no change, and those with a gap of over 6 eV were about 1.2 eV off. The work and the dipole are unchecked. About a fifth of the library was added after this comparison: most of its magnets, ordered alloys and semimetals, every crystal of over 24 atoms, and those with Pr, Nd or a noble gas.", "properties": {"valence offset": {"bar": "missed, with a mean error in a change of 0.92 eV, against a bar of 0.35 and 1.76 for predicting no change", "least_change_taken_as_resolved": "0.95 eV"}, "conduction offset": {"bar": "missed, with a mean error in a change of 0.70 eV, against a bar of 0.35 and 1.42 for predicting no change", "least_change_taken_as_resolved": "0.95 eV"}}}, "known_limit": "Our DFT code often warns that a k-mesh, which is shifted off Γ, lacks the crystal's symmetry. For 107 bulk crystals with that warning, the HSE06 gaps were within 0.1 eV of VASP's. Its effect on the slabs is untested.", "warnings": ["Nothing tests how far the two crystals would react in time, or whether this interface could be grown. Other faces, endings or oxygen contents can give very different values."], "substrate": {"formula": "SiSe2", "space_group": "Ibam", "lattice_lengths_A": [6.008, 9.642, 5.851], "face": "(100)", "cells_in_the_ending": 1, "outer_planes_before_relaxing": "Se₂, Si₂ at 1.3 Å, Se₂ at 2.6 Å", "on_the_relaxed_bare_face": "each element's outermost atom lies at a depth of 0.0 Å for Se and 1.3 Å for Si", "hse06_gap_eV": 2.66, "r2scan_rvv10_gap_without_spin_orbit_coupling_eV": 2.04, "spin_orbit_coupling_included": true, "bare_ionisation_energy_eV": 6.21, "bare_electron_affinity_eV": 3.55}, "film": {"formula": "HfO2", "space_group": "Pca2_1", "lattice_lengths_A": [5.223, 5.015, 5.037], "face": "(210)", "cells_in_the_ending": 1, "outer_planes_before_relaxing": "HfO, HfO at 0.3 Å, O₃ at 0.7 Å, O₂ at 1.1 Å", "on_the_relaxed_bare_face": "each element's outermost atom lies at a depth of 0.0 Å for O and 0.7 Å for Hf", "note": "The lattice lengths are the unstrained crystal's, and the bare levels the strained film's.", "hse06_gap_eV": 6.04, "r2scan_rvv10_gap_without_spin_orbit_coupling_eV": 4.95, "spin_orbit_coupling_included": true, "bare_ionisation_energy_eV": 7.67, "bare_electron_affinity_eV": 1.63}, "fit": "2 cells of HfO₂(210) on 2 of SiSe₂(100), with [001] along [010], in 112.8 Å² and 264 atoms; the film is strained by +3.5% and −4.3% in the plane and +0.3% along its normal", "values": {"valence_offset_eV": -1.16, "conduction_offset_eV": 2.22, "work_of_separation_J_per_m2": 0.27, "shortest_distance_across_A": 2.79, "interface_dipole_eV": 0.3, "alignment": "straddling (type I), with the lower conduction edge in SiSe₂ and the higher valence edge in SiSe₂"}, "standard_errors": {}, "definitions": {"valence_offset_eV": "The film's valence edge less the substrate's.", "conduction_offset_eV": "The film's conduction edge less the substrate's.", "work_of_separation_J_per_m2": "The energy to part the interface into two relaxed slabs, with the film still strained.", "shortest_distance_across_A": "The shortest distance between an atom of the substrate and one of the film.", "interface_dipole_eV": "How far joining raises the film's levels against the substrate's, from where a common vacuum level puts them."}, "search": ["the learned potential PET-MAD, with D3's dispersion, relaxed 32 placings, and has a work of separation of 0.32 J/m² for this one", "SiSe₂ ends, before relaxing and in one cell of its face, in Se₂, Si₂ at 1.3 Å, Se₂ at 2.6 Å", "HfO₂ ends, before relaxing and in one cell of its face, in HfO, HfO at 0.3 Å, O₃ at 0.7 Å, O₂ at 1.1 Å"], "other_endings": [], "bonding": "shortest distance across 2.79 Å (O–Se, the film's atom first); contacts within 1.17 times their covalent radii and 0.7 Å of both atoms' shortest: Hf–Se 1.8 per nm² at 2.97–3.13 Å", "structure": {"cell_A": [[0.0, 9.642, 0.0], [-11.702, 0.0, 0.0], [0.0, 0.0, 51.2]], "symbols": "Se Se Si Si Se Se Se Se Si Si Se Se Se Se Si Si Se Se Se Se Si Si Se Se Se Se Si Si Se Se Se Se Si Si Se Se Se Se Si Si Se Se Se Se Si Si Se Se Se Se Si Si Se Se Se Se Si Si Se Se Se Se Si Si Se Se Se Se Si Si Se Se O Hf Hf O O O O O O Hf Hf O O Hf Hf O O O O O O Hf Hf O O Hf Hf O O O O O O Hf Hf O O Hf Hf O O O O O O Hf Hf O O Hf Hf O O O O O O Hf Hf O O Hf Hf O O O O O O Hf Hf O O Hf Hf O O O O O O Hf Hf O O Hf Hf O O O O O O Hf Hf O O Hf Hf O O O O O O Hf Hf O O Hf Hf O O O O O O Hf Hf O O Hf Hf O O O O O O Hf Hf O O Hf Hf O O O O O O Hf Hf O O Hf Hf O O O O O O Hf Hf O O Hf Hf O O O O O O Hf Hf O O Hf Hf O O O O O O Hf Hf O O Hf Hf O O O O O O Hf Hf O", "substrate_atoms": 72, "positions_from_the_learned_potential_A": [[-11.69, 3.61, 6.68], [-2.92, 6.03, 6.7], [-1.45, 4.81, 7.95], [-4.38, 4.81, 7.96], [-11.69, 6.03, 9.21], [-2.91, 3.58, 9.2], [-2.93, 8.45, 9.75], [-0.0, 1.19, 9.75], [-4.39, 0.0, 11.04], [-1.46, 9.64, 11.04], [-2.93, 1.2, 12.31], [-5.85, 8.45, 12.31], [-5.85, 3.62, 12.75], [-2.93, 6.02, 12.75], [-1.46, 4.82, 14.03], [-4.39, 4.82, 14.03], [-5.85, 6.02, 15.32], [-2.93, 3.62, 15.32], [-2.93, 8.45, 15.75], [-5.85, 1.2, 15.75], [-4.39, 0.0, 17.04], [-1.46, 0.0, 17.04], [-2.93, 1.2, 18.32], [-5.85, 8.45, 18.32], [-5.85, 3.62, 18.76], [-2.93, 6.02, 18.76], [-1.47, 4.82, 20.04], [-4.39, 4.82, 20.03], [-5.86, 6.01, 21.31], [-2.93, 3.64, 21.33], [-2.82, 8.32, 21.95], [-5.86, 1.02, 21.68], [-4.41, 9.55, 23.04], [-1.54, 0.1, 23.2], [-3.12, 1.16, 24.42], [-5.93, 8.27, 24.2], [-5.84, 3.61, 6.68], [-8.77, 6.03, 6.7], [-7.3, 4.81, 7.95], [-10.23, 4.81, 7.96], [-5.84, 6.03, 9.21], [-8.76, 3.58, 9.2], [-8.78, 8.45, 9.75], [-5.85, 1.19, 9.75], [-10.24, 0.0, 11.04], [-7.31, 9.64, 11.04], [-8.78, 1.2, 12.31], [0.0, 8.45, 12.31], [0.0, 3.62, 12.75], [-8.78, 6.02, 12.75], [-7.31, 4.82, 14.03], [-10.24, 4.82, 14.03], [0.0, 6.02, 15.32], [-8.78, 3.62, 15.32], [-8.78, 8.45, 15.75], [0.0, 1.2, 15.75], [-10.24, 0.0, 17.04], [-7.31, 0.0, 17.04], [-8.78, 1.2, 18.32], [0.0, 8.45, 18.32], [0.0, 3.62, 18.76], [-8.78, 6.02, 18.76], [-7.32, 4.82, 20.03], [-10.24, 4.82, 20.03], [-0.0, 6.0, 21.33], [-8.78, 3.64, 21.32], [-8.94, 8.42, 21.84], [-0.14, 1.33, 21.85], [-10.27, 0.2, 23.04], [-7.39, 9.63, 23.01], [-8.72, 1.38, 24.2], [-11.64, 8.8, 24.58], [-3.99, 9.11, 44.52], [-5.34, 0.6, 43.68], [-11.27, 8.41, 43.84], [-9.64, 9.31, 44.47], [-1.2, 9.59, 43.74], [-1.31, 2.38, 43.54], [-7.01, 9.19, 43.54], [-7.0, 1.96, 43.44], [-10.5, 1.87, 43.14], [-8.68, 0.85, 43.15], [-2.84, 8.4, 43.03], [-4.09, 1.9, 42.8], [-11.11, 9.08, 42.0], [-0.72, 1.13, 42.08], [-6.78, 8.12, 41.81], [-4.85, 9.17, 41.98], [-8.46, 9.4, 41.44], [-8.48, 2.18, 41.21], [-2.27, 9.54, 41.31], [-2.29, 2.31, 41.08], [-5.96, 1.69, 40.8], [-4.0, 1.13, 40.78], [-10.03, 8.23, 40.46], [-11.23, 1.73, 40.49], [-6.59, 8.89, 39.76], [-7.71, 0.99, 39.69], [-2.02, 8.31, 39.41], [-0.09, 8.92, 39.38], [-3.81, 9.49, 39.11], [-3.89, 2.26, 38.95], [-9.31, 9.5, 38.93], [-9.4, 2.26, 38.77], [-1.42, 1.68, 38.51], [-11.16, 1.07, 38.47], [-5.44, 8.29, 38.18], [-6.58, 1.69, 38.17], [-2.02, 8.92, 37.38], [-3.15, 1.06, 37.38], [-9.14, 8.3, 37.09], [-7.19, 8.91, 37.04], [-10.91, 9.49, 36.79], [-10.99, 2.26, 36.62], [-4.71, 9.5, 36.61], [-4.8, 2.26, 36.45], [-8.52, 1.68, 36.19], [-6.55, 1.07, 36.15], [-0.84, 8.29, 35.85], [-1.98, 1.69, 35.85], [-9.12, 8.92, 35.06], [-10.25, 1.06, 35.06], [-4.54, 8.3, 34.76], [-2.58, 8.91, 34.72], [-6.3, 9.49, 34.46], [-6.39, 2.26, 34.3], [-0.11, 9.5, 34.28], [-0.2, 2.26, 34.12], [-3.91, 1.68, 33.87], [-1.95, 1.07, 33.82], [-7.94, 8.29, 33.53], [-9.08, 1.69, 33.52], [-4.52, 8.92, 32.74], [-5.65, 1.06, 32.73], [-11.64, 8.3, 32.44], [-9.68, 8.91, 32.4], [-1.7, 9.49, 32.14], [-1.78, 2.26, 31.98], [-7.21, 9.5, 31.96], [-7.3, 2.26, 31.76], [-11.0, 1.7, 31.52], [-9.07, 1.07, 31.48], [-3.38, 8.23, 31.22], [-4.51, 1.67, 31.16], [-11.56, 8.97, 30.43], [-1.05, 1.01, 30.43], [-7.08, 8.35, 30.1], [-5.13, 8.93, 30.12], [-8.78, 9.55, 29.81], [-8.83, 2.31, 29.57], [-2.61, 9.41, 29.7], [-2.64, 2.17, 29.48], [-6.24, 1.94, 28.93], [-4.31, 0.89, 29.1], [-10.39, 8.37, 28.83], [-0.0, 1.83, 28.87], [-6.99, 9.13, 28.06], [-8.25, 1.16, 27.88], [-2.43, 8.09, 27.77], [-0.61, 9.09, 27.78], [-4.1, 9.2, 27.5], [-4.06, 1.97, 27.37], [-9.76, 9.6, 27.39], [-9.9, 2.34, 27.13], [-1.42, 2.14, 26.44], [-11.52, 1.12, 26.98], [-5.78, 7.86, 27.1], [-7.07, 1.91, 26.39], [-3.99, 4.29, 44.52], [-5.34, 5.43, 43.68], [-11.27, 3.59, 43.84], [-9.64, 4.49, 44.47], [-1.2, 4.77, 43.74], [-1.31, 7.2, 43.54], [-7.01, 4.37, 43.54], [-7.0, 6.78, 43.44], [-10.5, 6.69, 43.14], [-8.68, 5.67, 43.15], [-2.84, 3.58, 43.03], [-4.09, 6.72, 42.8], [-11.11, 4.26, 42.0], [-0.72, 5.95, 42.08], [-6.78, 3.3, 41.81], [-4.85, 4.35, 41.98], [-8.46, 4.58, 41.44], [-8.48, 7.0, 41.21], [-2.27, 4.72, 41.31], [-2.29, 7.13, 41.08], [-5.96, 6.51, 40.8], [-4.0, 5.95, 40.78], [-10.03, 3.41, 40.46], [-11.23, 6.55, 40.49], [-6.59, 4.07, 39.76], [-7.71, 5.81, 39.69], [-2.02, 3.49, 39.41], [-0.09, 4.1, 39.38], [-3.81, 4.66, 39.11], [-3.89, 7.08, 38.95], [-9.31, 4.68, 38.93], [-9.4, 7.08, 38.77], [-1.42, 6.5, 38.51], [-11.16, 5.89, 38.47], [-5.44, 3.47, 38.18], [-6.58, 6.52, 38.17], [-2.02, 4.09, 37.38], [-3.15, 5.88, 37.38], [-9.14, 3.48, 37.09], [-7.19, 4.09, 37.04], [-10.91, 4.66, 36.79], [-10.99, 7.08, 36.62], [-4.71, 4.68, 36.61], [-4.8, 7.08, 36.45], [-8.52, 6.5, 36.19], [-6.55, 5.89, 36.15], [-0.84, 3.47, 35.85], [-1.98, 6.52, 35.85], [-9.12, 4.09, 35.06], [-10.25, 5.88, 35.06], [-4.54, 3.48, 34.76], [-2.58, 4.09, 34.72], [-6.3, 4.66, 34.46], [-6.39, 7.08, 34.3], [-0.11, 4.68, 34.28], [-0.2, 7.08, 34.12], [-3.91, 6.5, 33.87], [-1.95, 5.89, 33.82], [-7.94, 3.47, 33.53], [-9.08, 6.52, 33.52], [-4.52, 4.09, 32.74], [-5.65, 5.88, 32.73], [-11.64, 3.48, 32.44], [-9.68, 4.09, 32.4], [-1.7, 4.66, 32.14], [-1.78, 7.08, 31.98], [-7.21, 4.68, 31.96], [-7.29, 7.08, 31.75], [-11.02, 6.51, 31.53], [-9.08, 5.9, 31.48], [-3.38, 3.41, 31.21], [-4.51, 6.49, 31.15], [-11.58, 4.13, 30.41], [-1.07, 5.82, 30.44], [-7.11, 3.55, 30.12], [-5.14, 4.1, 30.09], [-8.82, 4.72, 29.83], [-8.85, 7.13, 29.6], [-2.63, 4.6, 29.69], [-2.67, 6.99, 29.46], [-6.26, 6.77, 28.91], [-4.35, 5.74, 29.08], [-10.41, 3.51, 28.81], [-0.01, 6.68, 28.91], [-7.01, 4.3, 28.11], [-8.28, 5.97, 27.9], [-2.4, 3.28, 27.79], [-0.6, 4.3, 27.79], [-4.08, 4.39, 27.47], [-4.12, 6.81, 27.34], [-9.81, 4.78, 27.36], [-9.91, 7.18, 27.16], [-1.5, 6.88, 26.45], [-11.55, 6.01, 27.06], [-5.73, 3.04, 27.25], [-7.16, 6.64, 26.4]], "relaxed_positions_A": [[-11.69, 3.61, 6.68], [-2.92, 6.03, 6.7], [-1.45, 4.81, 7.95], [-4.38, 4.81, 7.96], [-11.69, 6.03, 9.21], [-2.91, 3.58, 9.2], [-2.93, 8.45, 9.75], [-0.0, 1.19, 9.75], [-4.39, 0.0, 11.04], [-1.46, 9.64, 11.04], [-2.93, 1.2, 12.31], [-5.85, 8.45, 12.31], [-5.85, 3.62, 12.75], [-2.93, 6.02, 12.75], [-1.46, 4.82, 14.03], [-4.39, 4.82, 14.03], [-5.85, 6.02, 15.32], [-2.93, 3.62, 15.32], [-2.93, 8.45, 15.75], [-5.85, 1.2, 15.75], [-4.39, 0.0, 17.04], [-1.46, 0.0, 17.04], [-2.93, 1.2, 18.32], [-5.85, 8.45, 18.32], [-5.85, 3.62, 18.76], [-2.93, 6.02, 18.76], [-1.47, 4.82, 20.04], [-4.39, 4.82, 20.04], [-5.86, 6.01, 21.33], [-2.93, 3.63, 21.33], [-2.82, 8.34, 21.94], [-5.87, 1.05, 21.69], [-4.4, 9.56, 23.04], [-1.53, 0.11, 23.19], [-3.11, 1.17, 24.42], [-5.91, 8.28, 24.19], [-5.84, 3.61, 6.68], [-8.77, 6.03, 6.7], [-7.3, 4.81, 7.95], [-10.23, 4.81, 7.96], [-5.84, 6.03, 9.21], [-8.76, 3.58, 9.2], [-8.78, 8.45, 9.75], [-5.85, 1.19, 9.75], [-10.24, 0.0, 11.04], [-7.31, 9.64, 11.04], [-8.78, 1.2, 12.31], [0.0, 8.45, 12.31], [0.0, 3.62, 12.75], [-8.78, 6.02, 12.75], [-7.31, 4.82, 14.03], [-10.24, 4.82, 14.03], [0.0, 6.02, 15.32], [-8.78, 3.62, 15.32], [-8.78, 8.45, 15.75], [0.0, 1.2, 15.75], [-10.24, 0.0, 17.04], [-7.31, 0.0, 17.04], [-8.78, 1.2, 18.32], [0.0, 8.45, 18.32], [0.0, 3.62, 18.76], [-8.78, 6.02, 18.76], [-7.32, 4.82, 20.04], [-10.24, 4.82, 20.04], [-0.0, 6.0, 21.34], [-8.78, 3.63, 21.32], [-8.92, 8.42, 21.84], [-0.13, 1.32, 21.83], [-10.26, 0.2, 23.04], [-7.39, 9.63, 23.03], [-8.72, 1.39, 24.21], [-11.64, 8.79, 24.56], [-3.98, 9.11, 44.51], [-5.33, 0.6, 43.68], [-11.26, 8.41, 43.84], [-9.64, 9.31, 44.46], [-1.2, 9.59, 43.74], [-1.31, 2.38, 43.53], [-7.01, 9.19, 43.53], [-7.0, 1.95, 43.43], [-10.5, 1.86, 43.14], [-8.68, 0.84, 43.14], [-2.84, 8.39, 43.02], [-4.09, 1.89, 42.8], [-11.1, 9.08, 41.99], [-0.72, 1.13, 42.07], [-6.78, 8.12, 41.81], [-4.85, 9.17, 41.98], [-8.46, 9.4, 41.44], [-8.48, 2.17, 41.21], [-2.27, 9.54, 41.31], [-2.29, 2.31, 41.08], [-5.96, 1.68, 40.79], [-3.99, 1.13, 40.77], [-10.03, 8.23, 40.45], [-11.22, 1.73, 40.48], [-6.59, 8.89, 39.75], [-7.71, 0.99, 39.68], [-2.02, 8.31, 39.41], [-0.08, 8.92, 39.37], [-3.8, 9.48, 39.1], [-3.89, 2.26, 38.94], [-9.31, 9.5, 38.93], [-9.4, 2.26, 38.77], [-1.41, 1.67, 38.51], [-11.15, 1.06, 38.46], [-5.44, 8.28, 38.17], [-6.58, 1.69, 38.16], [-2.02, 8.91, 37.38], [-3.15, 1.05, 37.37], [-9.14, 8.3, 37.08], [-7.18, 8.91, 37.04], [-10.9, 9.48, 36.78], [-10.99, 2.26, 36.62], [-4.71, 9.5, 36.6], [-4.79, 2.26, 36.44], [-8.51, 1.67, 36.18], [-6.55, 1.06, 36.14], [-0.83, 8.28, 35.85], [-1.98, 1.69, 35.84], [-9.12, 8.91, 35.06], [-10.25, 1.05, 35.05], [-4.53, 8.3, 34.76], [-2.58, 8.91, 34.71], [-6.3, 9.48, 34.46], [-6.38, 2.26, 34.3], [-0.11, 9.5, 34.28], [-0.19, 2.26, 34.12], [-3.91, 1.67, 33.86], [-1.95, 1.06, 33.82], [-7.93, 8.28, 33.52], [-9.08, 1.69, 33.52], [-4.52, 8.91, 32.73], [-5.65, 1.05, 32.73], [-11.63, 8.3, 32.43], [-9.68, 8.91, 32.39], [-1.7, 9.48, 32.13], [-1.78, 2.26, 31.97], [-7.21, 9.5, 31.96], [-7.29, 2.25, 31.75], [-11.01, 1.69, 31.53], [-9.07, 1.08, 31.48], [-3.38, 8.23, 31.21], [-4.49, 1.66, 31.15], [-11.58, 8.96, 30.42], [-1.05, 1.01, 30.43], [-7.09, 8.36, 30.1], [-5.13, 8.91, 30.11], [-8.79, 9.55, 29.81], [-8.83, 2.31, 29.58], [-2.61, 9.41, 29.7], [-2.64, 2.17, 29.47], [-6.25, 1.93, 28.93], [-4.31, 0.89, 29.1], [-10.39, 8.36, 28.83], [0.01, 1.82, 28.87], [-7.0, 9.12, 28.07], [-8.25, 1.17, 27.89], [-2.43, 8.08, 27.77], [-0.61, 9.1, 27.78], [-4.1, 9.19, 27.5], [-4.06, 1.97, 27.38], [-9.76, 9.6, 27.39], [-9.89, 2.34, 27.13], [-1.42, 2.13, 26.43], [-11.51, 1.13, 26.98], [-5.78, 7.85, 27.12], [-7.07, 1.89, 26.39], [-3.98, 4.29, 44.51], [-5.33, 5.42, 43.68], [-11.26, 3.59, 43.84], [-9.64, 4.49, 44.46], [-1.2, 4.77, 43.74], [-1.31, 7.2, 43.53], [-7.01, 4.37, 43.53], [-7.0, 6.77, 43.43], [-10.5, 6.69, 43.14], [-8.68, 5.66, 43.14], [-2.84, 3.57, 43.02], [-4.09, 6.71, 42.8], [-11.1, 4.26, 41.99], [-0.72, 5.95, 42.07], [-6.78, 3.29, 41.81], [-4.85, 4.35, 41.98], [-8.46, 4.58, 41.44], [-8.48, 6.99, 41.21], [-2.27, 4.71, 41.31], [-2.29, 7.13, 41.08], [-5.96, 6.5, 40.79], [-3.99, 5.95, 40.77], [-10.03, 3.41, 40.45], [-11.22, 6.55, 40.48], [-6.59, 4.07, 39.75], [-7.71, 5.81, 39.68], [-2.02, 3.49, 39.41], [-0.08, 4.1, 39.37], [-3.8, 4.66, 39.1], [-3.89, 7.08, 38.94], [-9.31, 4.68, 38.93], [-9.4, 7.08, 38.77], [-1.41, 6.49, 38.51], [-11.15, 5.88, 38.46], [-5.44, 3.46, 38.17], [-6.58, 6.51, 38.16], [-2.02, 4.09, 37.38], [-3.15, 5.87, 37.37], [-9.14, 3.48, 37.08], [-7.18, 4.09, 37.04], [-10.9, 4.66, 36.78], [-10.99, 7.08, 36.62], [-4.71, 4.68, 36.6], [-4.79, 7.08, 36.44], [-8.51, 6.49, 36.18], [-6.55, 5.88, 36.14], [-0.83, 3.46, 35.85], [-1.98, 6.51, 35.84], [-9.12, 4.09, 35.06], [-10.25, 5.87, 35.05], [-4.53, 3.48, 34.76], [-2.58, 4.09, 34.71], [-6.3, 4.66, 34.46], [-6.38, 7.08, 34.3], [-0.11, 4.68, 34.28], [-0.19, 7.08, 34.12], [-3.91, 6.49, 33.86], [-1.95, 5.88, 33.82], [-7.93, 3.46, 33.52], [-9.08, 6.51, 33.52], [-4.52, 4.09, 32.73], [-5.65, 5.87, 32.73], [-11.63, 3.48, 32.43], [-9.68, 4.09, 32.39], [-1.7, 4.66, 32.13], [-1.78, 7.08, 31.97], [-7.21, 4.68, 31.96], [-7.29, 7.07, 31.75], [-11.02, 6.5, 31.53], [-9.08, 5.91, 31.48], [-3.38, 3.41, 31.21], [-4.5, 6.47, 31.15], [-11.59, 4.12, 30.41], [-1.07, 5.82, 30.43], [-7.11, 3.55, 30.12], [-5.14, 4.08, 30.08], [-8.82, 4.72, 29.82], [-8.85, 7.14, 29.6], [-2.62, 4.6, 29.69], [-2.66, 6.99, 29.46], [-6.26, 6.76, 28.91], [-4.35, 5.74, 29.08], [-10.41, 3.52, 28.81], [-0.01, 6.67, 28.9], [-7.02, 4.3, 28.11], [-8.28, 5.98, 27.9], [-2.41, 3.27, 27.78], [-0.6, 4.29, 27.79], [-4.08, 4.38, 27.47], [-4.12, 6.79, 27.34], [-9.8, 4.78, 27.37], [-9.92, 7.18, 27.16], [-1.5, 6.89, 26.45], [-11.54, 6.0, 27.05], [-5.74, 3.03, 27.25], [-7.16, 6.64, 26.4]], "largest_force_eV_per_A": 0.03}, "run_times": ["structure search with the learned potential PET-MAD and D3 (264 atoms): 813 s on 16 vCPUs (AMD EPYC).", "r²SCAN+rVV10 potentials and edges of a bulk crystal in our DFT code, 2 runs (6 to 12 atoms): 6 to 10 s each on 16 vCPUs (AMD EPYC, Intel Xeon).", "HSE06 band edges of a bulk crystal in our DFT code, 2 runs (6 to 12 atoms): 11 s each on 16 vCPUs (AMD EPYC).", "r²SCAN+rVV10 relaxation of a slab in our DFT code, 3 runs (72 to 264 atoms): 66 to 711 s each on 16 vCPUs (AMD EPYC).", "r²SCAN+rVV10 single point of a slab in our DFT code, 3 runs (72 to 264 atoms): 102 to 340 s each on 16 vCPUs (AMD EPYC)."]}